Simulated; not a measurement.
{"formula": "Ni2IrTe6", "space_group": "P-31m", "property": "Bader charges", "method": {"name": "r²SCAN+rVV10, with Bader's analysis of the density", "program": "our DFT code", "known_error": "In our tests on over 100 crystals, our DFT code's and VASP's mean charges of an element differed by 0.01 e in the median, and by about 0.3 e at most, in perchlorates, where our DFT code's match a calculation with all the electrons."}, "notes": ["A Bader charge is not an oxidation state: in a salt it's usually smaller, and in an alloy it also counts how the atoms share the space.", "Our own script averages the atoms' charges, and gives any maximum of the density on a bond between two like atoms of a non-metal or metalloid to those atoms.", "Electrons between the atoms, as in an electride, count as an atom's unless the density has a maximum there.", "The values leave out spin–orbit coupling."], "values": {"mean_charges_e": {"Ni": 0.07, "Ir": -0.42, "Te": 0.05}, "mean_basin_volumes_Å3": {"Ni": 12.7, "Ir": 20.3, "Te": 27.6}}, "structure": {"cell": {"a": 6.76, "c": 5.331}, "sites": [["Ni", "2c", "1/3", "2/3", 0], ["Ir", "1a", 0, 0, 0], ["Te", "6k", 0.3402, 0, 0.2436]], "relaxed_in": "r²SCAN+rVV10", "starting_structure": "a guess, made by putting other elements into another crystal's structure, and relaxing or resizing it with learned potentials"}, "ground_state": {"method": "r²SCAN+rVV10", "program": "our DFT code", "energy_above_hull_meV_per_atom": 2, "magnetic_order": "none"}, "run_times": {"this_property": ["Our DFT code, r²SCAN+rVV10 single point with Bader charges (9 atoms, 640 k-points): 13 s on 16 vCPUs (AMD EPYC)."]}}